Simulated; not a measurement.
{"material": "P4₁32 Mo₃Al₂C(110) on F-43m CdS(110)", "family": "metals on semiconductors and insulators", "design": {"substrate": "CdS F-43m", "film": "Mo3Al2C", "fit": 1}, "method": "One abrupt interface between two stoichiometric slabs in vacuum, at 0 K, with the film strained to the substrate. Indices are on the axes of each space group's standard setting. Each crystal was relaxed beforehand in r²SCAN+rVV10 in VASP. The learned potential PET-MAD ranked its faces and endings, and with D3 chose the arrangement, and but for magnetic metals and some other magnets set the film's thinning and inner displacements and each slab's far face, which DFT holds as they are. r²SCAN+rVV10 in our DFT code (PAW, 480 eV, dipole correction) relaxed up to 6 Å on each side of the interface, and the same atoms of each slab alone, for up to three pairs of endings. The values are those of the pair with the highest work of separation less the cost of its two cuts, which is the potential's less what the bare slabs gain in DFT. Band edges are those of the unstrained bulk crystals in HSE06, plus any spin–orbit shift from r²SCAN in VASP, lined up by the atoms' potentials in each slab's middle, and followed to the interface along any field there.", "check_against_measurements": {"summary": "The barriers were compared with published measurements on 249 pairs, whatever face was measured and with a pair's two barriers related by its measured gap, and were 0.45 eV off for electrons and 0.53 for holes (root mean square), with the largest misses on wide gaps. Their differences between two substrates under one metal beat predicting none, though for electrons only narrowly without the gaps of over 5 eV, but those between two metals on one substrate didn't: they were 0.44 eV off against 0.38, though 70% of those measured at 0.2 eV or more had the right sign. The works were compared with those of 62 pairs, mostly from liquid drops on ceramics or glass and then raised by 28% (the median by which the solid metals' calculated surface energies exceed their liquids' measured surface tensions), and were 0.76 J/m² too high on average, most of all on nitrides, SiC and diamond, and their differences were worse than predicting none (1.04 against 0.54 J/m²). The dipole is unchecked. Where two metals' barriers were calculated to differ by 0.65 eV or more, the measured difference was typically a third of that, so a ranking of metals is the calculation's, and may not hold in real contacts. The 25 electron barriers that were calculated at 0.6 eV or less, with 1.5 eV or more for holes, were 0.5 eV too low on average. About a fifth of the library was added after this comparison: most of its magnets, ordered alloys and semimetals, every crystal of over 24 atoms, and those with Pr, Nd or a noble gas. Eleven electron barriers with those metals, seven of them Cr's, were then 0.77 eV off, or 0.43 without Cr on BN, which was 2.2 eV too low. Three more were stopped unfinished.", "properties": {"electron barrier": {"bar": "missed, with an error in a change of substrate of 0.63 eV, against a bar of 0.40 and 1.31 for predicting no change", "least_change_taken_as_resolved": "0.65 eV"}, "hole barrier": {"bar": "missed, with an error in a change of substrate of 0.80 eV, against a bar of 0.40 and 1.71 for predicting no change", "least_change_taken_as_resolved": "0.8 eV"}}, "failed": {"a barrier's change between two metals on one substrate": "an error of 0.44 eV, against a bar of 0.40 and 0.38 for predicting no change", "work of separation": "an error in a change of 1.04 J/m², against a bar of 0.45 and 0.54 for predicting no change"}}, "known_limit": "Against measurements of liquid metals on crystals with a gap, this method's works of separation did worse than predicting no change. They are those of ideal, clean faces, and can be many times the measured ones, above all on diamond, SiC and nitrides. Our DFT code often warns that a k-mesh, which is shifted off Γ, lacks the crystal's symmetry. For 107 bulk crystals with that warning, the HSE06 gaps were within 0.1 eV of VASP's. Its effect on the slabs is untested.", "warnings": ["Nothing tests how far the two crystals would react in time, or whether this interface could be grown. Other faces, endings or oxygen contents can give very different values."], "caution": "Some of these results are doubtful; see the notes after them.", "substrate": {"formula": "CdS", "space_group": "F-43m", "lattice_lengths_A": [5.862, 5.862, 5.862], "face": "(110)", "cells_in_the_ending": 1, "outer_planes_before_relaxing": "CdS, CdS at 2.1 Å", "on_the_relaxed_bare_face": "each element's outermost atom lies at a depth of 0.0 Å for S and 0.7 Å for Cd", "hse06_gap_eV": 2.11, "r2scan_rvv10_gap_without_spin_orbit_coupling_eV": 1.5, "spin_orbit_coupling_included": true, "bare_ionisation_energy_eV": 6.69, "bare_electron_affinity_eV": 4.58}, "film": {"formula": "Mo3Al2C", "space_group": "P4_132", "lattice_lengths_A": [6.846, 6.846, 6.846], "face": "(110)", "cells_in_the_ending": 1, "outer_planes_before_relaxing": "Mo₂Al₂, Al₂C at 0.8 Å, Mo₂ at 1.2 Å, Mo at 1.6 Å", "on_the_relaxed_bare_face": "each element's outermost atom lies at a depth of 0.0 Å for Al, 0.1 Å for Mo and 1.1 Å for C", "note": "The lattice lengths are the unstrained crystal's, and the bare levels the strained film's.", "bare_work_function_eV": 4.37}, "fit": "1 cell of Mo₃Al₂C(110) on 3 of CdS(110), with [001] along [1-1-2], in 72.9 Å² and 138 atoms; the film is strained by +4.9% and +4.9% in the plane and −3.3% along its normal", "values": {"electron_barrier_eV": -0.05, "hole_barrier_eV": 2.16, "work_of_separation_J_per_m2": 1.6, "shortest_distance_across_A": 2.29, "interface_dipole_eV": -0.16}, "standard_errors": {"electron_barrier_eV": 0.2, "hole_barrier_eV": 0.2, "interface_dipole_eV": 0.2}, "definitions": {"electron_barrier_eV": "The substrate's conduction edge less the Fermi level.", "hole_barrier_eV": "The Fermi level less the substrate's valence edge.", "work_of_separation_J_per_m2": "The energy to part the interface into two relaxed slabs, with the film still strained.", "shortest_distance_across_A": "The shortest distance between an atom of the substrate and one of the film.", "interface_dipole_eV": "How far joining raises the film's levels against the substrate's, from where a common vacuum level puts them.", "standard_errors": "Rough allowances for tied endings, a field in a slab, charge in r²SCAN's bands or a semimetal's gap on the k-mesh. They aren't statistical, and leave out the method's own error."}, "search": ["the learned potential PET-MAD, with D3's dispersion, relaxed 96 placings of 3 pairs of endings, and has a work of separation of 1.70 J/m² for this one", "CdS ends, before relaxing and in one cell of its face, in CdS, CdS at 2.1 Å", "Mo₃Al₂C ends, before relaxing and in one cell of its face, in Mo₂Al₂, Al₂C at 0.8 Å, Mo₂ at 1.2 Å, Mo at 1.6 Å", "Mo₃Al₂C is chiral, and the search may have laid it in either hand"], "other_endings": ["in the same DFT with Mo₃Al₂C ending in Mo₂Al₂, Mo₂Al₂ at 1.0 Å, Al₂C at 1.8 Å, Mo₂ at 2.1 Å, which ranks 0.06 J/m² behind: electron barrier −0.01 eV, hole barrier 2.12 eV, dipole −0.39 eV and work of separation 1.72 J/m², with a bare work function of 4.19 eV for Mo₃Al₂C and Al–S nearest across (its joined cell's furthest atom, of Cd, moved 1.30 Å; less sure, for charge in r²SCAN's own bands, a negative barrier and a rearranged joined cell)", "in the same DFT with Mo₃Al₂C ending in Al₂C, Mo₂ at 0.4 Å, Mo at 0.7 Å, Mo₂C₂ at 1.2 Å, which ranks 0.22 J/m² behind: electron barrier 0.01 eV, hole barrier 2.10 eV, dipole −0.12 eV and work of separation 1.58 J/m², with a bare work function of 4.47 eV for Mo₃Al₂C and Al–S nearest across (its joined cell's furthest atom, of Cd, moved 1.48 Å; less sure, for charge in r²SCAN's own bands, a rearranged joined cell and the start of a reaction or of mixing)"], "bonding": "shortest distance across 2.29 Å (Al–S, the film's atom first); contacts within 1.17 times their covalent radii and 0.7 Å of both atoms' shortest: Al–S 2.7 per nm² at 2.29–2.34 Å, Mo–S 8.2 per nm² at 2.45–2.68 Å, Mo–Cd 9.6 per nm² at 2.71–3.27 Å, Al–Cd 5.5 per nm² at 2.76–2.96 Å", "structure": {"cell_A": [[4.145, 5.862, 0.0], [-8.29, 5.862, 0.0], [0.0, 0.0, 50.4]], "symbols": "Cd S Cd S Cd S Cd S Cd S Cd S Cd S Cd S Cd S Cd S Cd S Cd S Cd S Cd S Cd S Cd S Cd S Cd S Cd S Cd S Cd S Cd S Cd S Cd S Cd S Cd S Cd S Cd S Cd S Cd S Cd S Cd S Cd S Mo Mo Al Al Al Al C Mo Mo Mo Mo Mo C C Mo Mo Mo Al Al C Al Al Mo Mo Mo Mo Al Al Al Al C Mo Mo Mo Mo Mo C C Mo Mo Mo Al Al C Al Al Mo Mo Mo Mo Al Al Al Al C Mo Mo Mo Mo Mo C C Mo Mo Mo Al Al C Al Al Mo Mo", "substrate_atoms": 66, "positions_from_the_learned_potential_A": [[-4.14, 6.3, 8.21], [-2.06, 7.45, 7.57], [-2.07, 8.83, 9.66], [-4.14, 10.28, 9.83], [-4.14, 5.91, 11.9], [-2.07, 7.37, 11.8], [-2.07, 8.79, 13.91], [-4.15, 10.26, 13.91], [-4.15, 5.86, 15.98], [-2.07, 7.33, 15.98], [-2.07, 8.79, 18.05], [-4.15, 10.26, 18.05], [-4.15, 5.86, 20.12], [-2.07, 7.33, 20.12], [-2.07, 8.79, 22.2], [-4.15, 10.26, 22.2], [-4.23, 5.79, 24.32], [-2.13, 7.2, 24.21], [-2.24, 8.76, 26.13], [-4.24, 10.26, 26.18], [-4.31, 3.78, 28.84], [-2.6, 7.77, 28.59], [0.01, 0.44, 8.21], [-6.21, 7.45, 7.57], [2.08, 2.96, 9.66], [0.01, 4.42, 9.83], [0.0, 0.05, 11.9], [-6.21, 7.37, 11.8], [2.07, 2.93, 13.91], [0.0, 4.4, 13.91], [0.0, 0.0, 15.98], [-6.22, 7.33, 15.98], [2.07, 2.93, 18.05], [0.0, 4.4, 18.05], [0.0, 0.0, 20.12], [-6.22, 7.33, 20.12], [2.07, 2.93, 22.2], [0.0, 4.4, 22.2], [0.02, 0.07, 24.17], [-6.21, 7.35, 24.26], [1.96, 2.98, 26.3], [0.05, 4.66, 26.46], [-4.26, 10.7, 28.61], [-6.12, 6.98, 27.99], [0.01, 6.3, 8.21], [-2.06, 1.59, 7.57], [-2.07, 2.96, 9.66], [-4.14, 4.42, 9.83], [0.0, 5.91, 11.9], [-2.07, 1.51, 11.8], [-2.07, 2.93, 13.91], [-4.15, 4.4, 13.91], [0.0, 5.86, 15.98], [-2.07, 1.47, 15.98], [-2.07, 2.93, 18.05], [-4.15, 4.4, 18.05], [0.0, 5.86, 20.12], [-2.07, 1.47, 20.12], [-2.07, 2.93, 22.2], [-4.15, 4.4, 22.2], [0.05, 5.9, 24.22], [-2.04, 1.52, 24.3], [-1.91, 3.07, 26.25], [-4.18, 4.16, 26.36], [0.13, 5.87, 28.74], [-1.54, 1.74, 28.54], [-0.15, 0.29, 42.75], [-3.82, 9.41, 42.75], [1.51, 7.29, 42.82], [-1.34, 8.21, 42.83], [1.79, 4.62, 42.38], [-5.76, 5.05, 42.39], [-1.98, 4.8, 41.66], [-0.62, 3.14, 41.55], [-3.36, 6.46, 41.57], [-6.1, 7.84, 41.41], [-0.47, 6.14, 41.23], [-3.52, 3.49, 41.24], [0.16, 1.06, 40.99], [-4.05, 8.47, 41.0], [-4.16, 10.61, 40.46], [-2.01, 8.49, 40.17], [2.18, 7.03, 40.17], [-5.27, 5.4, 39.83], [1.3, 4.2, 39.84], [0.09, 7.75, 39.93], [-2.81, 5.87, 39.15], [-1.19, 3.76, 39.12], [-4.75, 8.22, 39.02], [0.8, 1.31, 39.03], [-3.95, 3.34, 38.35], [0.01, 6.26, 38.38], [-2.81, 10.28, 38.11], [2.93, 5.2, 38.1], [-2.32, 7.79, 37.53], [-1.67, 1.83, 37.53], [-6.14, 7.73, 37.49], [-4.72, 6.01, 37.11], [0.72, 3.59, 37.11], [-1.96, 4.93, 36.75], [-4.72, 8.88, 36.34], [-7.58, 6.61, 36.33], [-4.01, 4.02, 36.35], [0.11, 5.54, 36.35], [-0.03, 7.68, 35.92], [2.18, 5.57, 35.55], [-2.0, 9.92, 35.56], [-1.15, 2.56, 35.13], [-2.85, 7.05, 35.14], [-4.06, 10.66, 35.26], [1.34, 2.95, 34.57], [-5.35, 6.68, 34.54], [-0.55, 5.22, 34.36], [-3.42, 4.33, 34.38], [0.2, 0.38, 33.68], [-4.12, 9.19, 33.73], [1.3, 7.35, 33.47], [-1.18, 8.09, 33.42], [1.74, 4.84, 32.86], [-5.76, 4.75, 32.89], [-1.99, 4.8, 32.85], [-0.59, 3.01, 32.47], [-3.46, 6.55, 32.47], [-6.09, 7.9, 32.17], [-0.71, 5.85, 31.54], [-3.33, 3.72, 31.59], [0.21, 1.04, 31.71], [-4.03, 8.48, 31.73], [-4.26, 10.57, 31.34], [-2.06, 8.6, 30.95], [2.22, 6.91, 31.02], [-5.75, 5.53, 30.47], [1.45, 4.05, 30.44], [0.04, 7.72, 31.38], [-2.84, 5.94, 29.95], [-1.25, 3.6, 29.93], [-4.83, 7.92, 29.83], [0.63, 1.59, 29.85]], "relaxed_positions_A": [[-4.14, 6.3, 8.21], [-2.06, 7.45, 7.57], [-2.07, 8.83, 9.66], [-4.14, 10.28, 9.83], [-4.14, 5.91, 11.9], [-2.07, 7.37, 11.8], [-2.07, 8.79, 13.91], [-4.15, 10.26, 13.91], [-4.15, 5.86, 15.98], [-2.07, 7.33, 15.98], [-2.07, 8.79, 18.05], [-4.15, 10.26, 18.05], [-4.15, 5.86, 20.12], [-2.07, 7.33, 20.12], [-2.07, 8.79, 22.2], [-4.15, 10.26, 22.2], [-4.25, 5.74, 24.39], [-2.15, 7.17, 24.17], [-2.25, 8.67, 26.15], [-4.22, 10.23, 26.16], [-4.28, 3.68, 28.91], [-2.6, 7.75, 28.61], [0.01, 0.44, 8.21], [-6.21, 7.45, 7.57], [2.08, 2.96, 9.66], [0.01, 4.42, 9.83], [0.0, 0.05, 11.9], [-6.21, 7.37, 11.8], [2.07, 2.93, 13.91], [0.0, 4.4, 13.91], [0.0, 0.0, 15.98], [-6.22, 7.33, 15.98], [2.07, 2.93, 18.05], [0.0, 4.4, 18.05], [0.0, 0.0, 20.12], [-6.22, 7.33, 20.12], [2.07, 2.93, 22.2], [0.0, 4.4, 22.2], [0.01, 0.08, 24.2], [-6.21, 7.34, 24.23], [1.91, 3.05, 26.25], [0.01, 4.71, 26.48], [-4.17, 10.74, 28.59], [-6.11, 7.09, 27.93], [0.01, 6.3, 8.21], [-2.06, 1.59, 7.57], [-2.07, 2.96, 9.66], [-4.14, 4.42, 9.83], [0.0, 5.91, 11.9], [-2.07, 1.51, 11.8], [-2.07, 2.93, 13.91], [-4.15, 4.4, 13.91], [0.0, 5.86, 15.98], [-2.07, 1.47, 15.98], [-2.07, 2.93, 18.05], [-4.15, 4.4, 18.05], [0.0, 5.86, 20.12], [-2.07, 1.47, 20.12], [-2.07, 2.93, 22.2], [-4.15, 4.4, 22.2], [0.04, 5.91, 24.24], [-2.04, 1.52, 24.29], [-1.91, 3.03, 26.32], [-4.22, 4.11, 26.4], [0.17, 5.91, 28.81], [-1.49, 1.71, 28.55], [-0.16, 0.24, 42.8], [-3.83, 9.36, 42.8], [1.5, 7.25, 42.88], [-1.35, 8.17, 42.89], [1.78, 4.58, 42.44], [-5.77, 5.0, 42.45], [-1.99, 4.75, 41.71], [-0.63, 3.1, 41.61], [-3.37, 6.41, 41.62], [-6.11, 7.79, 41.46], [-0.48, 6.09, 41.29], [-3.53, 3.45, 41.29], [0.15, 1.01, 41.05], [-4.06, 8.43, 41.06], [-4.17, 10.57, 40.52], [-2.02, 8.44, 40.23], [2.18, 6.98, 40.22], [-5.28, 5.35, 39.88], [1.29, 4.16, 39.9], [0.08, 7.7, 39.98], [-2.82, 5.82, 39.2], [-1.2, 3.71, 39.18], [-4.76, 8.18, 39.07], [0.79, 1.27, 39.09], [-3.96, 3.3, 38.4], [-0.0, 6.21, 38.44], [-2.82, 10.24, 38.17], [2.92, 5.16, 38.15], [-2.33, 7.74, 37.58], [-1.68, 1.78, 37.58], [-6.15, 7.69, 37.55], [-4.73, 5.96, 37.17], [0.71, 3.54, 37.17], [-1.97, 4.88, 36.8], [-4.73, 8.83, 36.39], [-7.59, 6.56, 36.39], [-4.02, 3.97, 36.41], [0.1, 5.5, 36.4], [-0.04, 7.64, 35.97], [2.17, 5.53, 35.61], [-2.01, 9.87, 35.62], [-1.16, 2.51, 35.19], [-2.86, 7.01, 35.19], [-4.07, 10.62, 35.32], [1.34, 2.92, 34.62], [-5.36, 6.63, 34.59], [-0.57, 5.27, 34.4], [-3.4, 4.26, 34.44], [0.18, 0.3, 33.71], [-4.11, 9.19, 33.75], [1.31, 7.36, 33.48], [-1.19, 8.01, 33.44], [1.75, 4.83, 32.93], [-5.76, 4.66, 32.97], [-2.0, 4.78, 32.89], [-0.52, 3.01, 32.52], [-3.53, 6.52, 32.48], [-6.13, 7.82, 32.25], [-0.7, 5.81, 31.55], [-3.31, 3.71, 31.58], [0.19, 1.05, 31.77], [-4.09, 8.47, 31.76], [-4.2, 10.59, 31.3], [-2.15, 8.55, 31.01], [2.29, 6.85, 31.11], [-5.56, 5.46, 30.59], [1.47, 4.08, 30.5], [0.06, 7.7, 31.49], [-2.85, 5.92, 29.98], [-1.18, 3.55, 29.98], [-4.84, 7.95, 29.84], [0.75, 1.57, 29.88]], "largest_force_eV_per_A": 0.068}, "notes_on_the_results": {"warnings": ["The Fermi level has reached r²SCAN's own conduction band, whose carriers hold it back, so the barriers are less sure. The edges are read just behind the relaxed atoms.", "A negative barrier's size isn't reliable, since the edges were corrected after the charge had settled, and the k-mesh misses the band's extremum. It means that there is little or no barrier, and that the other is about the gap.", "The joined cell has rearranged, moving an atom of Cd in CdS by 2.2 Å, and another search could end elsewhere."]}, "run_times": ["structure search with the learned potential PET-MAD and D3 (138 atoms): 551 s on 16 vCPUs (AMD EPYC).", "r²SCAN+rVV10 potentials and edges of a bulk crystal in our DFT code (2 atoms): 13 s on 16 vCPUs (Intel Xeon).", "HSE06 band edges of a bulk crystal in our DFT code (2 atoms): 7 s on 16 vCPUs (Intel Xeon).", "r²SCAN+rVV10 relaxation of a slab in our DFT code, 7 runs (66 to 138 atoms): 29 to 513 s each on 16 vCPUs (AMD EPYC, Intel Xeon).", "r²SCAN+rVV10 single point of a slab in our DFT code, 3 runs (138 atoms): 205 to 304 s each on 60 vCPUs (AMD EPYC, Intel Xeon).", "r²SCAN+rVV10 single point of a slab in our DFT code, 4 runs (66 to 72 atoms): 67 to 104 s each on 16 vCPUs (AMD EPYC)."]}